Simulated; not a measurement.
{"formula": "Zr2RhPd", "space_group": "Pmc2_1", "property": "Bader charges", "method": {"name": "r²SCAN, with Bader's analysis of the density", "program": "our DFT code", "known_error": "In our tests on over 100 crystals, our DFT code's and VASP's mean charges of an element differed by 0.01 e in the median, and by about 0.3 e at most, in perchlorates, where our DFT code's match a calculation with all the electrons."}, "notes": ["A Bader charge is not an oxidation state: in a salt it's usually smaller, and in an alloy it also counts how the atoms share the space.", "Our own script averages the atoms' charges, and gives any maximum of the density on a bond between two like atoms of a non-metal or metalloid to those atoms.", "Electrons between the atoms, as in an electride, count as an atom's unless the density has a maximum there."], "values": {"mean_charges_e": {"Zr": 1.59, "Rh": -1.67, "Pd": -1.5}, "mean_basin_volumes_Å3": {"Zr": 14.3, "Rh": 23.0, "Pd": 22.5}}, "structure": {"cell": {"a": 4.413, "b": 5.414, "c": 6.206}, "sites": [["Zr", "2a", 0, 0.1174, 0], ["Zr", "2b", 0.5, 0.4047, 0.3503], ["Rh", "2a", 0, 0.4116, 0.6254], ["Pd", "2b", 0.5, 0.0859, 0.7164]], "relaxed_in": "r²SCAN", "starting_structure": "a guess, made by putting other elements into another crystal's structure, and relaxing or resizing it with learned potentials"}, "ground_state": {"method": "r²SCAN", "program": "our DFT code", "energy_above_hull_meV_per_atom": 0, "magnetic_order": "none"}, "run_times": {"this_property": ["Our DFT code, r²SCAN single point with Bader charges (8 atoms, 588 k-points): 54 s on 4 vCPUs (AMD EPYC)."]}}